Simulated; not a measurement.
{"series": "The (11-20) films of MoP (WC type)", "what_changes": "the thickness", "about": "These values are gathered from the members' own records, and the series may have further members that aren't given here. A pair of members is compared in the methods that have both. The methods disagree on it if two put it in opposite orders, each by more than any stated margin, and it's otherwise too close to tell if one is within that margin. Signs are counted likewise. A percentage is null where the mean size is within the margin. Agreement between methods doesn't show that they're right.", "quantities": [{"quantity": "the ballistic conductance per area along [0001], in 1/(fΩ m²)", "methods_and_checks": ["Plane-wave DFT in VASP, for perfect, free-standing cuts through the crystal, relaxed in r²SCAN in their shortest repeat, and scaled to each other method's lattice. PBEsol+SOC has spin–orbit coupling. Sizes are nominal. The ballistic conductance counts the open channels at 300 K, and isn't a resistivity. It hasn't been checked against measurements."], "members": [{"member": "0.49 nm, of Mo3P3", "r²SCAN": 0.297, "PBEsol": 0.308, "RPBE": 0.288, "PBEsol+SOC": 0.305}, {"member": "0.65 nm, of Mo4P4", "r²SCAN": 0.559, "PBEsol": 0.666, "RPBE": 0.644, "PBEsol+SOC": 0.662}, {"member": "1.13 nm, of Mo7P7", "note": "It has moments in r²SCAN, unlike the bulk in these runs. r²SCAN tends to overestimate a metal's moments, so they may be too large or spurious. The methods differ by over half on the largest moment, which is part of their spread. In PBEsol and RPBE the conductance changes by over half within 0.1 eV of the chemical potential, so a small error in the levels would move it much.", "r²SCAN": 0.452, "PBEsol": 0.425, "RPBE": 0.394, "PBEsol+SOC": 0.414}, {"member": "1.78 nm, of Mo11P11", "note": "It has moments in r²SCAN, unlike the bulk in these runs. r²SCAN tends to overestimate a metal's moments, so they may be too large or spurious. The methods differ by over half on the largest moment, which is part of their spread.", "r²SCAN": 0.493, "PBEsol": 0.531, "RPBE": 0.501, "PBEsol+SOC": 0.5}], "agreement": {"margin": 0.02, "all methods": {"on_each_member's_sign": {"agree": 4, "disagree": 0}, "on_each_pair's_order": {"agree": 6, "disagree": 0}}, "PBEsol against r²SCAN": {"on_each_member's_sign": {"agree": 4, "disagree": 0}, "on_each_pair's_order": {"agree": 6, "disagree": 0}, "mean_difference": 0.0323, "mean_absolute_difference_as_percent_of_the_mean_size": 10.2, "mean_absolute_difference_in_changes_between_members_as_percent_of_their_mean_size": 51.9}, "RPBE against r²SCAN": {"on_each_member's_sign": {"agree": 4, "disagree": 0}, "on_each_pair's_order": {"agree": 6, "disagree": 0}, "mean_difference": 0.0065, "mean_absolute_difference_as_percent_of_the_mean_size": 8.9, "mean_absolute_difference_in_changes_between_members_as_percent_of_their_mean_size": 53.9}, "PBEsol+SOC against r²SCAN": {"on_each_member's_sign": {"agree": 4, "disagree": 0}, "on_each_pair's_order": {"agree": 6, "disagree": 0}, "mean_difference": 0.02, "mean_absolute_difference_as_percent_of_the_mean_size": 8.7, "mean_absolute_difference_in_changes_between_members_as_percent_of_their_mean_size": 51.3}}}, {"quantity": "the ballistic conductance per area along [1-100], in 1/(fΩ m²)", "methods_and_checks": ["Plane-wave DFT in VASP, for perfect, free-standing cuts through the crystal, relaxed in r²SCAN in their shortest repeat, and scaled to each other method's lattice. PBEsol+SOC has spin–orbit coupling. Sizes are nominal. The ballistic conductance counts the open channels at 300 K, and isn't a resistivity. It hasn't been checked against measurements."], "members": [{"member": "0.49 nm, of Mo3P3", "r²SCAN": 0.354, "PBEsol": 0.378, "RPBE": 0.36, "PBEsol+SOC": 0.369}, {"member": "0.65 nm, of Mo4P4", "r²SCAN": 0.307, "PBEsol": 0.39, "RPBE": 0.361, "PBEsol+SOC": 0.38}, {"member": "1.13 nm, of Mo7P7", "note": "It has moments in r²SCAN, unlike the bulk in these runs. r²SCAN tends to overestimate a metal's moments, so they may be too large or spurious. The methods differ by over half on the largest moment, which is part of their spread. In PBEsol and RPBE the conductance changes by over half within 0.1 eV of the chemical potential, so a small error in the levels would move it much.", "r²SCAN": 0.291, "PBEsol": 0.216, "RPBE": 0.206, "PBEsol+SOC": 0.224}, {"member": "1.78 nm, of Mo11P11", "note": "It has moments in r²SCAN, unlike the bulk in these runs. r²SCAN tends to overestimate a metal's moments, so they may be too large or spurious. The methods differ by over half on the largest moment, which is part of their spread.", "r²SCAN": 0.372, "PBEsol": 0.373, "RPBE": 0.358, "PBEsol+SOC": 0.361}], "agreement": {"margin": 0.02, "all methods": {"on_each_member's_sign": {"agree": 4, "disagree": 0}, "on_each_pair's_order": {"agree": 2, "disagree": 0, "too_close_to_tell": 4}}, "PBEsol against r²SCAN": {"on_each_member's_sign": {"agree": 4, "disagree": 0}, "on_each_pair's_order": {"agree": 2, "disagree": 0, "too_close_to_tell": 4}, "mean_difference": 0.00825, "mean_absolute_difference_as_percent_of_the_mean_size": 13.8, "mean_absolute_difference_in_changes_between_members_as_percent_of_their_mean_size": 171.4}, "RPBE against r²SCAN": {"on_each_member's_sign": {"agree": 4, "disagree": 0}, "on_each_pair's_order": {"agree": 2, "disagree": 0, "too_close_to_tell": 4}, "mean_difference": -0.00975, "mean_absolute_difference_as_percent_of_the_mean_size": 12.0, "mean_absolute_difference_in_changes_between_members_as_percent_of_their_mean_size": 150.7}, "PBEsol+SOC against r²SCAN": {"on_each_member's_sign": {"agree": 4, "disagree": 0}, "on_each_pair's_order": {"agree": 2, "disagree": 0, "too_close_to_tell": 4}, "mean_difference": 0.0025, "mean_absolute_difference_as_percent_of_the_mean_size": 12.5, "mean_absolute_difference_in_changes_between_members_as_percent_of_their_mean_size": 153.8}}}, {"quantity": "the excess energy over the bulk and any surplus element, for the nominal surface, as a mean of both faces, in J/m²", "methods_and_checks": ["Plane-wave DFT in VASP, for perfect, free-standing cuts through the crystal, relaxed in r²SCAN in their shortest repeat, and scaled to each other method's lattice. PBEsol+SOC has spin–orbit coupling. Sizes are nominal. The ballistic conductance counts the open channels at 300 K, and isn't a resistivity. It hasn't been checked against measurements."], "members": [{"member": "0.49 nm, of Mo3P3", "r²SCAN": 2.35, "PBEsol": 2.57, "RPBE": 1.98}, {"member": "0.65 nm, of Mo4P4", "r²SCAN": 2.51, "PBEsol": 2.67, "RPBE": 2.13}, {"member": "1.13 nm, of Mo7P7", "note": "It has moments in r²SCAN, unlike the bulk in these runs. r²SCAN tends to overestimate a metal's moments, so they may be too large or spurious. The methods differ by over half on the largest moment, which is part of their spread. In PBEsol and RPBE the conductance changes by over half within 0.1 eV of the chemical potential, so a small error in the levels would move it much.", "r²SCAN": 2.55, "PBEsol": 2.75, "RPBE": 2.2}, {"member": "1.78 nm, of Mo11P11", "note": "It has moments in r²SCAN, unlike the bulk in these runs. r²SCAN tends to overestimate a metal's moments, so they may be too large or spurious. The methods differ by over half on the largest moment, which is part of their spread.", "r²SCAN": 2.57, "PBEsol": 2.76, "RPBE": 2.21}], "agreement": {"margin": 0.03, "all methods": {"on_each_member's_sign": {"agree": 4, "disagree": 0}, "on_each_pair's_order": {"agree": 5, "disagree": 0, "too_close_to_tell": 1}}, "PBEsol against r²SCAN": {"on_each_member's_sign": {"agree": 4, "disagree": 0}, "on_each_pair's_order": {"agree": 5, "disagree": 0, "too_close_to_tell": 1}, "mean_difference": 0.193, "mean_absolute_difference_as_percent_of_the_mean_size": 7.7, "mean_absolute_difference_in_changes_between_members_as_percent_of_their_mean_size": 27.1}, "RPBE against r²SCAN": {"on_each_member's_sign": {"agree": 4, "disagree": 0}, "on_each_pair's_order": {"agree": 5, "disagree": 0, "too_close_to_tell": 1}, "mean_difference": -0.365, "mean_absolute_difference_as_percent_of_the_mean_size": 14.6, "mean_absolute_difference_in_changes_between_members_as_percent_of_their_mean_size": 14.3}}}]}